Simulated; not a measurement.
{"formula": "Sc3Pd4Sn4", "space_group": "Immm", "property": "orbital make-up of the electronic states", "method": {"name": "r²SCAN, with Löwdin's projections of the states", "program": "our DFT code", "known_error": "In our tests on 61 crystals, our DFT code and VASP agreed within 0.05 eV on a centre and 1 point on a share nine times in ten, but another choice of orbitals often changes a share by 10 to 60% of itself, and typically moves a centre by 0.1 eV, or by 0.3 for an early metal's d and 0.7 for a metal's p."}, "notes": ["Our DFT code projects the states on free atoms' orbitals, made orthogonal by Löwdin's method, and our own script averages over energy, so counts and shares are approximate.", "A shell's centre is the mean energy of the middle 80% of its filled states, over all its element's atoms, and its marks are the means around their 10% and 90% points. Its count includes its share of the bonds, so a formally empty shell has one too.", "Energies are from the Fermi level, and states are counted down to −12 eV, or −17 for Sc 3d, Sn 5s and Sn 5p. A shell may have gaps between its marks, so its centre is a mean and needn't be a level. Weight in a distant band can pull a mark far out, and the centre too.", "Densities of states are of both spins, and are converged to about 5%, except beside narrow peaks and in dips. Those at the Fermi level are averaged over about 0.1 eV, so beside a steep edge they take in its tail.", "The rest of the states lies in shells that aren't named, such as most elements' outer s, or in no orbital, as between the atoms. Most metals' empty p shells aren't projected on, so their neighbours' counts and shares take in part of that weight.", "The d shell of Sc is wide enough to take in part of the neighbours' states, so its weight in the filled states and at the Fermi level can be too high.", "These states are calculated without spin–orbit coupling, which would split Sn 5p."], "values": {"filled_shells": {"Sc 3d": {"electrons_per_atom": 1.8, "centre_eV": -1.71, "lower_mark_eV": -5.5, "upper_mark_eV": -0.2}, "Pd 4d": {"electrons_per_atom": 9.3, "centre_eV": -3.42, "lower_mark_eV": -4.8, "upper_mark_eV": -1.9}, "Sn 5s": {"electrons_per_atom": 1.4, "centre_eV": -7.88, "lower_mark_eV": -9.3, "upper_mark_eV": -3.0}, "Sn 5p": {"electrons_per_atom": 3.0, "centre_eV": -2.91, "lower_mark_eV": -5.4, "upper_mark_eV": -0.5}}, "states_at_the_fermi_level_per_eV_per_atom": 0.66, "mean_states_per_eV_per_atom_in_ranges_from_the_fermi_level": {"−1.5 to 0 eV": 0.57, "−0.3 to 0 eV": 0.57, "0 to 0.3 eV": 0.57, "0 to 1.5 eV": 0.54}, "shares_at_the_fermi_level_percent": {"Sc 3d": 41, "Sn 5p": 31, "Pd 4d": 21, "Sn 5s": 2, "the rest": 6}, "states_at_the_fermi_level_per_eV_per_atom_of_its_element": {"Sc 3d": 1.0, "Pd 4d": 0.38, "Sn 5s": 0.028, "Sn 5p": 0.56}}, "structure": {"cell": {"a": 4.256, "b": 7.322, "c": 14.204}, "sites": [["Sc", "2a", 0, 0, 0], ["Sc", "4j", 0.5, 0, 0.372], ["Pd", "8l", 0, 0.2962, 0.3217], ["Sn", "4h", 0, 0.1974, 0.5], ["Sn", "4i", 0, 0, 0.2141]], "relaxed_in": "r²SCAN", "starting_structure": "a guess, made by putting other elements into a structure that a learned potential had relaxed, and scaling its cell"}, "ground_state": {"method": "r²SCAN", "program": "our DFT code", "energy_above_hull_meV_per_atom": 87, "magnetic_order": "none"}, "notes_on_the_results": {"notes": ["Within 1.5 eV of the Fermi level the density of states, per eV and atom and averaged over about 0.1 eV, is highest (0.91) at +1.30 eV. Within 1.5 eV of the Fermi level it is lowest (0.35) at +0.85 eV."]}, "run_times": {"this_property": ["Our DFT code, r²SCAN single point with density of states (11 atoms, 9×9×9 k-mesh, 16×16×16 k-mesh for the density of states): 57 s on 16 vCPUs (AMD EPYC)."]}}